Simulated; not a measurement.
{"formula": "BaSrTi2O6", "space_group": "Fm-3m", "property": "the gap and the moments in a hybrid functional", "method": {"name": "a hybrid functional, starting from the crystal as relaxed in r²SCAN", "program": "dft", "settings": {"hybrid": "PBE0"}, "run_in": "PBE0", "as_run": ["The DFT code calculated the crystal as relaxed in r²SCAN, with no atom moved, in PBE0, which has 25% exact exchange at every range, with the rest of exchange and correlation from PBE."], "in_general": "Bands and any moments are made self-consistent in the hybrid from the ground state's magnetic order, with atoms held and without spin–orbit coupling. The less a crystal screens, the more exact exchange it needs. In our tests against 125 nonmagnetic solids' measured gaps, HSE06 was mostly nearer where PBE0 gave under 5 eV, which averaged 0.5 too wide. PBE0 was nearer above. Beyond 6.5 eV both fell short. The DFT code gives the levels and the moments, and our own scripts find the band edges among them.", "caveats": ["The real crystal has Ba and Sr at random. This is an ordered cubic model of it, in which they alternate."]}, "notes": ["The DFT code calculated the crystal as relaxed in r²SCAN, with no atom moved, in PBE0, which has 25% exact exchange at every range, with the rest of exchange and correlation from PBE."], "values": {"band_gap_by_PBE0_in_eV": 4.02}, "structure": {"cell": {"a": 7.905}, "sites": [["Ba", "4a", 0, 0, 0], ["Sr", "4b", 0.5, 0.5, 0.5], ["Ti", "8c", 0.25, 0.25, 0.25], ["O", "24d", 0, 0.25, 0.25]], "relaxed_in": "r²SCAN", "starting_structure": "a guess, made by putting Sr on some of the Ba sites of a supercell of BaTiO3"}, "notes_on_the_results": {"notes": ["Band gap (PBE0): 4.02 eV, direct, at Γ. r²SCAN's own gap is 2.21 eV, and direct."]}, "run_times": {"this_calculation": ["PBE0 single point (10 atoms, 4×4×4 k-mesh): 23 s on 16 vCPUs (AMD EPYC)."]}}